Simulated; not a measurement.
{"formula": "Ba3Au2Al9", "space_group": "Immm", "property": "plasma frequency and Fermi velocity", "method": {"name": "r²SCAN", "program": "The DFT code and BoltzTraP2 26.3.1", "known_error": "In our tests on 28 metals, its plasma frequencies missed the measured ones by 13% in the median and were mostly too high, most of all in the magnets Fe and FeSn, at 1.7 and 2.6 times the measured."}, "notes": ["BoltzTraP2 interpolated the bands from 2106 irreducible k-points. The sums over the Fermi surface are at 300 K, without spin–orbit coupling. The plasma frequency is Drude's, unscreened. All electrons are taken to have one mean free path λ, which isn't calculated. Correlations that make electrons heavier are left out."], "caution": "The crystal's structure or ground state is in some doubt; see the notes after the results.", "structure": {"cell": {"a": 4.413, "b": 12.008, "c": 12.854}, "sites": [["Ba", "2a", 0, 0, 0], ["Ba", "4i", 0, 0, 0.2972], ["Au", "4h", 0, 0.2241, 0.5], ["Al", "2d", 0.5, 0, 0.5], ["Al", "8l", 0, 0.302, 0.1083], ["Al", "8l", 0, 0.3095, 0.314]], "relaxed_in": "r²SCAN", "starting_structure": "a guess, made by putting other elements into a known structure and scaling its cell"}, "values": {"plasma_frequency_eV": 2.96, "rms_fermi_velocity_1e5_m_per_s": 5.4, "resistivity_times_mean_free_path_1e-16_ohm_m2": 32.7, "lowest_plasma_frequency_eV": 2.6, "highest_plasma_frequency_eV": 3.25, "resistivity_times_mean_free_path_along_best_axis_1e-16_ohm_m2": 26.9, "resistivity_times_mean_free_path_along_worst_axis_1e-16_ohm_m2": 42.3}, "ground_state": {"method": "r²SCAN", "program": "dft", "energy_above_hull_meV_per_atom": 104, "magnetic_order": "none"}, "notes_on_the_results": {"notes": ["The plasma frequency is 3.25 eV along a, 2.99 along b and 2.60 along c, with a root mean square of 2.96. On their own k-mesh, these sums have 0.28 states per eV and atom at the Fermi level.", "The resistivity times λ is 26.9 × 10⁻¹⁶ Ω m² along a, 32.4 along b and 42.3 along c, with a harmonic mean of 32.7.", "The remaining notes are on the crystal's structure and ground state.", "The crystal's relaxation moved far from the starting structure."]}, "run_times": {"this_property": ["r²SCAN single point with band energies, 10 runs (14 atoms, 135 k-points): from 10 s (bands at 44 k-points) to 37 s (bands at 1,053 k-points) on 16 vCPUs (AMD EPYC), summing to 3.6 min.", "BoltzTraP2, band interpolation and Boltzmann transport, 5 runs (14 atoms): from 2 s (6 bands, 44 irreducible k-points) to 25 s (7 bands, 2,106 irreducible k-points) on 4 vCPUs (AMD EPYC), summing to 39 s.", "Together these used 61 vCPU-minutes."]}}